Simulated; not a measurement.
{"material": "amorphous Al₆₄Si₃₆ oxide", "family": "silicate, aluminate and oxynitride glasses", "design": {"Al": 64, "Mg": 0, "Sr": 0, "La": 0, "Y": 0, "Sc": 0, "Ta": 0, "Ti": 0, "nitrogen": 0}, "nominal_atomic_percent": {"Al": 23.88, "Si": 13.43, "O": 62.69}, "method": "One small cell of this glass, which a learned potential quenched from the melt. r²SCAN in the DFT code relaxed the atoms without spin, in a cell whose volume the potential had set, and HSE06 was run on the result. A gap lies between a cell's highest filled and lowest empty levels at Γ, so tail and defect states count. The formation energy is from the elements' crystals and O₂ and N₂ molecules, with no correction. The quench is many orders of magnitude faster than any real melt's, and the glass has no hydrogen or pores, so a deposited film may be denser or lighter. This composition may crystallise or unmix when it is really melted.", "check_against_measurements": "None of these values has been checked against measurements.", "atoms_in_the_cell": {"Al": 20, "O": 52, "Si": 11}, "shows_crystalline_order": false, "formation_energy_ev_per_atom": -3.029, "r2scan_gap_ev": 4.487, "hse06_gap_ev": 5.59, "relaxation": {"converged": true, "steps": 5, "energy_change_ev": -0.078, "largest_force_left_ev_per_angstrom": 0.024}, "structure_from_the_learned_potential": {"cubic_cell_side_angstrom": 10.208, "positions_angstrom": {"Al": [[8.601, 6.821, 2.5], [5.506, 5.316, 1.663], [9.918, 1.808, 9.908], [7.32, 6.333, 5.315], [0.746, 9.288, 8.561], [1.657, 10.06, 4.413], [9.962, 1.099, 6.518], [2.982, 7.995, 10.01], [4.792, 9.422, 5.073], [0.316, 4.059, 1.933], [5.35, 4.496, 8.643], [7.818, 9.271, 0.653], [2.977, 9.942, 7.193], [3.254, 0.431, 1.754], [2.298, 4.816, 9.555], [0.564, 9.124, 1.401], [8.51, 1.682, 2.118], [2.468, 6.294, 1.709], [9.47, 8.014, 5.803], [7.965, 5.138, 0.386]], "O": [[7.501, 4.659, 4.97], [4.63, 4.073, 2.501], [10.014, 2.414, 1.428], [1.304, 2.562, 9.252], [8.008, 7.228, 6.747], [1.065, 0.158, 7.229], [0.39, 10.12, 10.086], [6.707, 3.561, 7.93], [5.614, 2.819, 4.569], [0.818, 1.409, 4.955], [4.407, 6.732, 1.978], [9.154, 4.443, 7.216], [6.417, 8.685, 1.539], [4.441, 8.581, 6.701], [8.641, 3.6, 9.754], [8.44, 0.393, 3.321], [3.174, 1.424, 0.383], [7.096, 6.041, 1.927], [6.071, 4.836, 0.04], [9.374, 5.387, 1.662], [8.99, 9.877, 5.795], [8.556, 7.215, 4.277], [7.76, 8.76, 9.169], [9.905, 8.094, 7.822], [4.831, 5.884, 7.643], [3.018, 6.673, 5.771], [3.137, 10.148, 5.377], [1.176, 3.63, 6.173], [3.215, 6.276, 10.042], [1.746, 4.73, 1.092], [3.669, 3.661, 9.07], [0.966, 8.418, 4.965], [9.142, 1.902, 7.973], [4.488, 8.847, 3.465], [2.459, 8.781, 8.562], [3.909, 9.078, 0.96], [7.639, 2.991, 2.866], [8.351, 6.253, 9.287], [5.655, 6.823, 5.289], [1.858, 6.445, 3.378], [1.673, 10.042, 2.592], [1.639, 7.8, 0.986], [0.454, 6.184, 5.831], [0.577, 3.749, 3.611], [1.274, 5.298, 8.248], [3.451, 1.205, 7.993], [9.156, 8.357, 1.621], [4.193, 1.357, 2.862], [8.02, 2.009, 5.326], [2.99, 3.01, 4.387], [6.391, 10.072, 5.11], [8.24, 0.795, 0.612]], "Si": [[0.479, 4.891, 6.936], [8.402, 7.538, 8.362], [7.197, 3.195, 4.422], [7.844, 0.419, 4.805], [2.897, 2.117, 9.186], [8.303, 3.401, 8.152], [1.689, 6.867, 4.9], [4.372, 2.828, 3.507], [1.423, 2.981, 4.702], [4.959, 8.315, 2.047], [4.515, 6.916, 6.441]]}}, "structure_relaxed_by_dft": {"cubic_cell_side_angstrom": 10.208, "positions_angstrom": {"Al": [[8.598, 6.805, 2.502], [5.513, 5.304, 1.662], [9.879, 1.858, 9.918], [7.312, 6.325, 5.321], [0.742, 9.297, 8.561], [1.66, 10.07, 4.415], [9.939, 1.103, 6.503], [2.974, 8.008, 10.014], [4.787, 9.399, 5.065], [0.332, 4.07, 1.949], [5.349, 4.48, 8.645], [7.815, 9.289, 0.661], [2.981, 9.958, 7.202], [3.267, 0.44, 1.748], [2.307, 4.832, 9.56], [0.557, 9.118, 1.404], [8.517, 1.69, 2.123], [2.49, 6.295, 1.719], [9.458, 8.011, 5.814], [7.966, 5.125, 0.383]], "O": [[7.506, 4.659, 4.956], [4.622, 4.062, 2.48], [10.028, 2.427, 1.445], [1.272, 2.574, 9.241], [8.002, 7.222, 6.759], [1.047, 0.166, 7.224], [0.388, 10.102, 10.09], [6.722, 3.592, 7.909], [5.615, 2.817, 4.558], [0.807, 1.416, 4.952], [4.422, 6.73, 1.972], [9.174, 4.437, 7.222], [6.422, 8.705, 1.577], [4.448, 8.584, 6.712], [8.657, 3.562, 9.746], [8.438, 0.379, 3.3], [3.112, 1.422, 0.384], [7.103, 6.025, 1.93], [6.082, 4.822, 0.035], [9.385, 5.383, 1.647], [8.978, 9.874, 5.788], [8.55, 7.214, 4.286], [7.77, 8.754, 9.189], [9.906, 8.092, 7.818], [4.846, 5.886, 7.65], [3.025, 6.672, 5.789], [3.136, 10.153, 5.38], [1.204, 3.619, 6.192], [3.231, 6.29, 10.047], [1.769, 4.735, 1.102], [3.649, 3.66, 9.083], [0.959, 8.418, 4.975], [9.124, 1.903, 7.94], [4.442, 8.828, 3.466], [2.453, 8.797, 8.564], [3.924, 9.082, 0.952], [7.637, 2.993, 2.863], [8.361, 6.234, 9.283], [5.652, 6.831, 5.291], [1.87, 6.455, 3.388], [1.675, 10.039, 2.597], [1.637, 7.793, 0.988], [0.462, 6.17, 5.828], [0.564, 3.777, 3.64], [1.291, 5.314, 8.243], [3.434, 1.227, 7.986], [9.151, 8.351, 1.628], [4.224, 1.351, 2.847], [8.015, 1.991, 5.303], [2.986, 3.003, 4.354], [6.389, 10.034, 5.071], [8.26, 0.814, 0.609]], "Si": [[0.498, 4.879, 6.942], [8.407, 7.528, 8.373], [7.195, 3.196, 4.414], [7.834, 0.405, 4.789], [2.858, 2.127, 9.187], [8.302, 3.397, 8.142], [1.694, 6.869, 4.913], [4.378, 2.823, 3.494], [1.426, 2.996, 4.708], [4.955, 8.311, 2.05], [4.524, 6.916, 6.45]]}}, "run_times": ["a learned potential's quench at 7 K/ps in LAMMPS, 4 melts to a run, 4 runs (402 atoms): 3,605 to 5,080 s each on 4 vCPUs (AMD EPYC).", "a learned potential's quench of 6 small cells in LAMMPS (83 atoms): 325 s on 4 vCPUs (AMD EPYC).", "r²SCAN relaxation, 6 runs (78 to 83 atoms): 15 to 25 s each on 16 vCPUs (AMD EPYC).", "r²SCAN single point, 6 runs (78 to 83 atoms): 5 to 13 s each on 16 vCPUs (AMD EPYC, Intel Xeon).", "HSE06 single point, 6 runs (78 to 83 atoms): 17 to 30 s each on 16 vCPUs (AMD EPYC, Intel Xeon)."]}